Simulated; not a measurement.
{"formula": "Gd6MnSi2S14", "space_group": "P3", "property": "effective masses", "method": {"name": "r²SCAN without spin–orbit coupling or phonons, as the bare bands' conductivity masses, averaged over each edge's carriers at 300 K", "program": "The DFT code and BoltzTraP2 26.3.1", "known_error": "We have no test on magnets or on bands as narrow as its holes', whose masses depend strongly on the functional, and whose real carriers often hop as small polarons."}, "notes": ["A carrier's mass is the harmonic mean over directions.", "The distance to the next band is the least at one k-point, among the states within 0.1 eV of the edge.", "Spin–orbit coupling on its heavy atoms can change the masses markedly.", "The moments are held in their order, which a real crystal may have lost at 300 K. Another order, even of nearly the same energy, can halve or double a heavy mass.", "The remaining notes are on the crystal's structure and ground state.", "r²SCAN can choose the wrong magnetic order, or give one to a crystal that really has none."], "caution": "The crystal's structure or ground state is in some doubt; see the notes after the results.", "values": {"electron_mass_mₑ": 1.8, "electron_masses_by_direction_mₑ": {"in the ab plane": 2.3, "along c": 1.2}, "electron_density_of_states_mass_mₑ": 2.3, "effective_density_of_conduction_states_at_300_K_per_cm3": 9e+19, "distance_to_the_next_conduction_band_of_its_spin_eV": 0.09, "hole_mass_mₑ": 14, "hole_masses_by_direction_mₑ": {"in the ab plane": 11, "along c": 29}, "hole_density_of_states_mass_mₑ": 11, "effective_density_of_valence_states_at_300_K_per_cm3": 8.7e+20, "distance_to_the_next_valence_band_of_its_spin_eV": 0.0}, "structure": {"cell": {"a": 9.972, "c": 5.673}, "sites": [["Gd", "3d", 0.1271, 0.3571, 0], ["Gd", "3d", 0.3579, 0.2312, 0.5055], ["Mn", "1a", 0, 0, 0.2742], ["Si", "1b", "1/3", "2/3", 0.4114], ["Si", "1c", "2/3", "1/3", 0.919], ["S", "1b", "1/3", "2/3", 0.7807], ["S", "1c", "2/3", "1/3", 0.2876], ["S", "3d", 0.0876, 0.2483, 0.5186], ["S", "3d", 0.1086, 0.5861, 0.2658], ["S", "3d", 0.2482, 0.1586, 0.0357], ["S", "3d", 0.522, 0.109, 0.7717]], "relaxed_in": "r²SCAN", "starting_structure": "a guess, made by putting other elements into another crystal's structure, and relaxing or resizing it with learned potentials"}, "ground_state": {"method": "r²SCAN", "program": "dft", "energy_above_hull_meV_per_atom": 0, "magnetic_order": "antiferromagnetic"}, "notes_on_the_results": {"notes": ["The magnetic cell is twice as large as the crystal's primitive cell. That folds the bands, so the next band can be the same one, brought from another wavevector.", "The remaining notes are on the crystal's structure and ground state.", "Without a U, the gap in r²SCAN of a compound with moments on an open d shell can be several times too narrow."]}, "run_times": {"this_property": ["r²SCAN single point with band energies, 7 runs (46 atoms, 4×4×4 k-mesh, spin-polarised): from 93 s (bands at 16 k-points) to 16 min (bands at 160 k-points) on 16 vCPUs (Intel Xeon), summing to 62 min.", "BoltzTraP2, band interpolation and Boltzmann transport (46 atoms, 82 bands, 169 irreducible k-points): 9 s on 4 vCPUs (AMD EPYC).", "Together these used 17 vCPU-hours."]}}